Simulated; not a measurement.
{"series": "Diffusion of C in place of N, with one N vacancy, along grain boundaries of TiN (rock salt)", "what_changes": "the boundary", "about": "These values are gathered from the members' own records, and the series may have further members that aren't given here. A pair of members is compared in the methods that have both. The methods disagree on it if two put it in opposite orders, each by more than any stated margin, and it's otherwise too close to tell if one is within that margin. Signs are counted likewise. A percentage is null where the mean size is within the margin. Agreement between methods doesn't show that they're right.", "quantities": [{"quantity": "migration barrier in the easiest direction, in eV", "methods_and_checks": ["r²SCAN forms and saddles in the DFT code, from a learned potential's search, with the other methods as single points on those structures, scaled to their own lattices. They're at 0 K, with one defect in a small periodic cell. Each migration barrier counts from the lowest state in its own cell, so a boundary that binds the mover can have a higher one than the crystal and still carry more. A migration barrier leaves out the cost of forming the defect. No antisites were sought. Too few measurements could be compared to pass or fail our migration barriers in conducting compounds. The mean error of r²SCAN was 1.56 eV for 3 loosely measured activation energies of guests in films of TiN (205% of their size, with all of ours too high). Such measurements disagree widely, and a film may have open gaps between its grains."], "members": [{"member": "Σ3 (111)[1-10] symmetric tilt boundary", "r²SCAN": 4.01, "PBEsol": 3.94, "RPBE": 3.65}, {"member": "Σ5 (210)[001] symmetric tilt boundary", "r²SCAN": 3.27, "PBEsol": 3.12, "RPBE": 3.19}, {"member": "Σ5 (310)[001] symmetric tilt boundary", "r²SCAN": 3.37, "PBEsol": 3.3, "RPBE": 3.01}, {"member": "Σ13 (510)[001] symmetric tilt boundary", "r²SCAN": 2.59, "PBEsol": 2.63, "RPBE": 2.52}, {"member": "Σ3 (112)[1-10] symmetric tilt boundary", "r²SCAN": 3.44, "PBEsol": 3.37, "RPBE": 3.09}], "agreement": {"margin": 0.05, "all methods": {"on_each_member's_sign": {"agree": 5, "disagree": 0}, "on_each_pair's_order": {"agree": 8, "disagree": 2}}, "PBEsol against r²SCAN": {"on_each_member's_sign": {"agree": 5, "disagree": 0}, "on_each_pair's_order": {"agree": 10, "disagree": 0}, "mean_difference": -0.064, "mean_absolute_difference_as_percent_of_the_mean_size": 2.4, "mean_absolute_difference_in_changes_between_members_as_percent_of_their_mean_size": 12.6}, "RPBE against r²SCAN": {"on_each_member's_sign": {"agree": 5, "disagree": 0}, "on_each_pair's_order": {"agree": 8, "disagree": 2}, "mean_difference": -0.244, "mean_absolute_difference_as_percent_of_the_mean_size": 7.3, "mean_absolute_difference_in_changes_between_members_as_percent_of_their_mean_size": 28.6}}}, {"quantity": "segregation energy of the lowest state, in eV (negative where it's bound)", "methods_and_checks": ["r²SCAN forms and saddles in the DFT code, from a learned potential's search, with the other methods as single points on those structures, scaled to their own lattices. They're at 0 K, with one defect in a small periodic cell. Each migration barrier counts from the lowest state in its own cell, so a boundary that binds the mover can have a higher one than the crystal and still carry more. A migration barrier leaves out the cost of forming the defect. No antisites were sought. Too few measurements could be compared to pass or fail our migration barriers in conducting compounds. The mean error of r²SCAN was 1.56 eV for 3 loosely measured activation energies of guests in films of TiN (205% of their size, with all of ours too high). Such measurements disagree widely, and a film may have open gaps between its grains."], "members": [{"member": "Σ3 (111)[1-10] symmetric tilt boundary", "r²SCAN": -0.19, "PBEsol": -0.12, "RPBE": -0.14}, {"member": "Σ5 (210)[001] symmetric tilt boundary", "r²SCAN": -0.05, "PBEsol": -0.03, "RPBE": -0.03}, {"member": "Σ5 (310)[001] symmetric tilt boundary", "r²SCAN": -0.51, "PBEsol": -0.47, "RPBE": -0.38}, {"member": "Σ13 (510)[001] symmetric tilt boundary", "r²SCAN": -0.2, "PBEsol": -0.16, "RPBE": -0.12}, {"member": "Σ3 (112)[1-10] symmetric tilt boundary", "r²SCAN": -0.43, "PBEsol": -0.43, "RPBE": -0.35}], "agreement": {"margin": 0.05, "all methods": {"on_each_member's_sign": {"agree": 4, "disagree": 0, "too_close_to_tell": 1}, "on_each_pair's_order": {"agree": 8, "disagree": 0, "too_close_to_tell": 2}}, "PBEsol against r²SCAN": {"on_each_member's_sign": {"agree": 4, "disagree": 0, "too_close_to_tell": 1}, "on_each_pair's_order": {"agree": 8, "disagree": 0, "too_close_to_tell": 2}, "mean_difference": 0.034, "mean_absolute_difference_as_percent_of_the_mean_size": 12.3, "mean_absolute_difference_in_changes_between_members_as_percent_of_their_mean_size": 13.8}, "RPBE against r²SCAN": {"on_each_member's_sign": {"agree": 4, "disagree": 0, "too_close_to_tell": 1}, "on_each_pair's_order": {"agree": 8, "disagree": 0, "too_close_to_tell": 2}, "mean_difference": 0.072, "mean_absolute_difference_as_percent_of_the_mean_size": 26.1, "mean_absolute_difference_in_changes_between_members_as_percent_of_their_mean_size": 21.6}}}, {"quantity": "migration barrier in the easiest direction less the perfect crystal's, in eV", "methods_and_checks": ["r²SCAN forms and saddles in the DFT code, from a learned potential's search, with the other methods as single points on those structures, scaled to their own lattices. They're at 0 K, with one defect in a small periodic cell. Each migration barrier counts from the lowest state in its own cell, so a boundary that binds the mover can have a higher one than the crystal and still carry more. A migration barrier leaves out the cost of forming the defect. No antisites were sought. Too few measurements could be compared to pass or fail our migration barriers in conducting compounds. The mean error of r²SCAN was 1.56 eV for 3 loosely measured activation energies of guests in films of TiN (205% of their size, with all of ours too high). Such measurements disagree widely, and a film may have open gaps between its grains."], "members": [{"member": "Σ3 (111)[1-10] symmetric tilt boundary", "r²SCAN": -0.53, "PBEsol": -0.48, "RPBE": -0.48}, {"member": "Σ5 (210)[001] symmetric tilt boundary", "r²SCAN": -1.28, "PBEsol": -1.3, "RPBE": -0.94}, {"member": "Σ5 (310)[001] symmetric tilt boundary", "r²SCAN": -1.18, "PBEsol": -1.12, "RPBE": -1.13}, {"member": "Σ13 (510)[001] symmetric tilt boundary", "r²SCAN": -1.96, "PBEsol": -1.79, "RPBE": -1.61}, {"member": "Σ3 (112)[1-10] symmetric tilt boundary", "r²SCAN": -1.11, "PBEsol": -1.05, "RPBE": -1.05}], "agreement": {"margin": 0.05, "all methods": {"on_each_member's_sign": {"agree": 5, "disagree": 0}, "on_each_pair's_order": {"agree": 8, "disagree": 2}}, "PBEsol against r²SCAN": {"on_each_member's_sign": {"agree": 5, "disagree": 0}, "on_each_pair's_order": {"agree": 10, "disagree": 0}, "mean_difference": 0.064, "mean_absolute_difference_as_percent_of_the_mean_size": 5.9, "mean_absolute_difference_in_changes_between_members_as_percent_of_their_mean_size": 12.9}, "RPBE against r²SCAN": {"on_each_member's_sign": {"agree": 5, "disagree": 0}, "on_each_pair's_order": {"agree": 8, "disagree": 2}, "mean_difference": 0.17, "mean_absolute_difference_as_percent_of_the_mean_size": 14.0, "mean_absolute_difference_in_changes_between_members_as_percent_of_their_mean_size": 29.4}}}, {"quantity": "activation energy of that mover's dilute flux in the easiest direction less the perfect crystal's, in eV (with the segregation energy counted)", "methods_and_checks": ["r²SCAN forms and saddles in the DFT code, from a learned potential's search, with the other methods as single points on those structures, scaled to their own lattices. They're at 0 K, with one defect in a small periodic cell. Each migration barrier counts from the lowest state in its own cell, so a boundary that binds the mover can have a higher one than the crystal and still carry more. A migration barrier leaves out the cost of forming the defect. No antisites were sought. Too few measurements could be compared to pass or fail our migration barriers in conducting compounds. The mean error of r²SCAN was 1.56 eV for 3 loosely measured activation energies of guests in films of TiN (205% of their size, with all of ours too high). Such measurements disagree widely, and a film may have open gaps between its grains."], "members": [{"member": "Σ3 (111)[1-10] symmetric tilt boundary", "r²SCAN": -0.72, "PBEsol": -0.6, "RPBE": -0.62}, {"member": "Σ5 (210)[001] symmetric tilt boundary", "r²SCAN": -1.33, "PBEsol": -1.33, "RPBE": -0.97}, {"member": "Σ5 (310)[001] symmetric tilt boundary", "r²SCAN": -1.69, "PBEsol": -1.59, "RPBE": -1.51}, {"member": "Σ13 (510)[001] symmetric tilt boundary", "r²SCAN": -2.16, "PBEsol": -1.95, "RPBE": -1.73}, {"member": "Σ3 (112)[1-10] symmetric tilt boundary", "r²SCAN": -1.54, "PBEsol": -1.48, "RPBE": -1.39}], "agreement": {"margin": 0.05, "all methods": {"on_each_member's_sign": {"agree": 5, "disagree": 0}, "on_each_pair's_order": {"agree": 10, "disagree": 0}}, "PBEsol against r²SCAN": {"on_each_member's_sign": {"agree": 5, "disagree": 0}, "on_each_pair's_order": {"agree": 10, "disagree": 0}, "mean_difference": 0.098, "mean_absolute_difference_as_percent_of_the_mean_size": 6.6, "mean_absolute_difference_in_changes_between_members_as_percent_of_their_mean_size": 14.8}, "RPBE against r²SCAN": {"on_each_member's_sign": {"agree": 5, "disagree": 0}, "on_each_pair's_order": {"agree": 10, "disagree": 0}, "mean_difference": 0.244, "mean_absolute_difference_as_percent_of_the_mean_size": 16.4, "mean_absolute_difference_in_changes_between_members_as_percent_of_their_mean_size": 26.9}}}]}